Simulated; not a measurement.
{"film": "amorphous In–Zn oxide (In:Zn = 2:1)", "defect": "two H in an oxygen vacancy", "series": "Pairs of H in oxygen vacancies in amorphous In–Zn oxide (In:Zn = 2:1), from site to site", "method": "Plane-wave PAW DFT in our DFT code, at the one k-point (¼, ¼, ¼) and at the film's own fixed lattice. r²SCAN found the structures, with the middle of a smooth cutoff at 330 eV in the searches and then at 540 eV. HSE06, DD-PBE0 and HISS are single points at those structures, at 510 eV. DD-PBE0 has 1/ε∞ = 0.246 of exact exchange, by the film's calculated ε∞, and HISS is a double range-separated hybrid. An even number of electrons was relaxed without spin, and then tested for a lower magnetic state in r²SCAN, but in the hybrids only at saddles with a narrow gap. \"HSE06, relaxed\" is no single point, but has each structure converged again in HSE06. At each charge DFT relaxed starting structures about the site, and for a full shell that stayed there a learned potential proposed more. The lowest form at the site was taken, which needn't be the lowest in the cell. Where hops were searched, it then settled, step by step, into any lower minimum that it reaches with its electrons kept, either over less than 0.2 eV or, if that minimum is no hop away, by a way no higher than its lowest hop. Values are for the settled form unless they say otherwise. At charge 0 only forms with both H on metals were searched, and others may lie lower. At +2, which was searched less widely, the pair is H₂, or one H on metal with a hydroxyl near it. A hop moves an O or H by over 1.5 Å to another site, or changes what an H is bonded to. It keeps any trapped electrons at every minimum and saddle on its way, and in r²SCAN has a barrier back of at least 0.15 eV. Its barrier is r²SCAN's highest saddle over the start, with no zero-point energy or correction for images. Where it has several, those within 0.1 eV of that one were tested too, and some lower ones, as where its prefactor is large. Its rate adds the waiting time over any of them that lengthens the wait by a quarter or more in some method. An untested one may still be the slowest. A rate is along that one way, and counts no time in any minimum but the start. A hop's end may fall further. A single hop may be undone, so these aren't the activation energies of diffusion. Climbing-image nudged elastic bands (NEBs) ran towards the likeliest neighbouring minima. A saddle was sought at each hump, and any that converged was relaxed down both sides, until saddles, or NEBs with no hump, joined the two ends, or a few rounds had run. The lowest hops found are given, with each sort of end in turn. Rates are from harmonic transition-state theory with quantum modes and no thermal expansion, times Skodje and Truhlar's tunnelling factor for a parabolic barrier. A prefactor is one saddle's rate divided by exp(−barrier/kT), so it includes the zero-point energy, which the barrier leaves out. Every method's rate has r²SCAN's prefactor, in which any other mode within 15 cm⁻¹ of zero counts as 15. The modes are the whole cell's, at the lower cutoff. Structures and charges are r²SCAN's. In, Ga and Zn count as bonded to O within 2.65, 2.35 and 2.5 Å, and to H within 2.45, 2.2 and 2.25. A bond to O is broken or made if it passes that by 0.15 Å on both sides. Coordinates are in Å from the O, the vacant site, the H or the middle of two H.", "film's_making": "The film is modelled by 8 cubic, periodic and stoichiometric cells of 168 atoms, with no surface and no hydrogen of their own. A learned potential cooled each from a melt, at 30 K/ps from 1,900 to 700 K, at no pressure. Most compositions were cooled more slowly, but those like this one then tend to crystallise. r²SCAN relaxed the cells to zero pressure, though a cube keeps a shear stress of about 1 GPa, and aged them: it put a vacancy (neutral, and +2) or a proton at each O, or a hydride beside each metal atom, relaxed, undid that and relaxed again, and kept any form that was over 0.04 eV lower with no O–O or metal–metal bond. A wider search can still find lower ones. A sputtered or ALD film isn't made so, and its structure may differ.", "known_errors": "At 34 sites r²SCAN's search was repeated with twice the effort and another seed. Of their 50 lowest barriers, 37 stayed within 0.05 eV. The rest moved by a median of 24%, and three several-fold, mostly as the defect began in another form. At the full cutoff and with opposite finite differences, 12 hops' r²SCAN prefactors moved by 0.08 of a decade (root mean square; 20%), but the harmonic approximation itself wasn't tested. Converged again in cells eight times as large, in r²SCAN at the lower cutoff, 61 barriers moved by 0.10 eV (root mean square; 12% of their mean), and most where the defect rearranges the film widely. Nine more had saddles whose filled level lay over r²SCAN's conduction edge or within 0.3 eV of it, and at least four of those ionised. Even with their electrons kept at the defect, the nine fell by 25% on average (17% in HSE06 at those structures), and two by over 75%. At the same structures, 31 r²SCAN barriers differed in VASP by 0.05 eV (root mean square; 6%). Against the RPA at the same structures, 36 barriers of defects with H were on average 12% lower in r²SCAN, and 7 to 8% in HSE06 and DD-PBE0, while HISS's scattered by 12%. For 24 of bare vacancies, the root mean square difference was 5% in HSE06 and DD-PBE0, 10% in r²SCAN and 14% in HISS.", "lab_check": "We found no measured barrier or rate that is known to be this defect's, so these values are unchecked. Models of films' anneals and transistors' drift that were built on like calculations have missed their tests against measurements.", "cell": {"atoms": "In48 Zn24 O96", "side_Å": 13.02, "film's_density_g/cm³": 6.48}, "site": "cell 4, site 82 (In2Zn2), an O that was chosen at random, apart from its cell's others", "charges": [{"charge": "0", "start": {"vacant_O_site_in_the_perfect_film": {"its_metals_(and_how_many_O_each_has)": "Zn at 2.07 Å (4 O), Zn at 2.10 Å (5 O), In at 2.17 Å (6 O), In at 2.32 Å (6 O)", "Bader_charge_e": -1.29, "electron's_potential_energy_over_the_mean_at_O_eV": 0.24}, "hydrogen_is": "two H on metals", "hydrogen": [{"nearest_O_Å": 2.601, "its_metals": "Zn at 1.71 Å (3 O), In at 1.88 Å (5 O)", "other_H_Å": 2.26, "Bader_charge_e": -0.43}, {"nearest_O_Å": 2.622, "its_metals": "In at 1.85 Å (4 O), In at 1.89 Å (5 O)", "other_H_Å": 2.26, "Bader_charge_e": -0.41}]}, "search": "61 relaxations at neighbouring places, 18 NEBs and 13 saddles", "ionising": "It can give electrons to the conduction band, as it becomes H₂. In r²SCAN the lowest such way found has its top 1.06 eV over the start. That is only an upper bound, and has no rate, since the band lies well over its true edge at this k-point. That way is lower than any hop that was found at this charge, so in r²SCAN it would probably ionise first.", "hops": [{"hop": "H moves among the metals", "saddles_on_the_way": 3, "H_moves_Å": [3.26, 0.3], "film's_change": {"furthest_move": "Zn by 0.93 Å", "move_over_0.5_Å": "2 Zn and 5 O", "bonds_broken": "3 In–O and 4 Zn–O", "bonds_made": "3 In–O and 4 Zn–O"}, "saddle": {"its_unstable_mode_moves_most": "H", "hydrogen": [{"nearest_O_Å": 2.396, "its_metals": "Zn at 1.71 Å (3 O)", "other_H_Å": 2.614, "Bader_charge_e": -0.42}, {"nearest_O_Å": 2.725, "its_metals": "In at 1.85 Å (4 O), In at 1.89 Å (4 O)", "other_H_Å": 2.614, "Bader_charge_e": -0.41}], "atoms_within_3.5_Å_of_the_moving_H_xyz": "H 0.00 0.00 0.00; Zn 0.87 0.40 1.42; Zn -1.73 1.31 -0.96; O -0.92 -0.21 2.20; O 1.62 1.89 0.32; H 0.16 -2.61 -0.02; In -0.88 -2.16 1.44; Zn 1.49 1.72 -1.58; O -0.78 -1.27 -2.49; O -0.41 1.89 -2.17; Zn -2.05 1.38 1.79; O 2.26 0.30 -2.58; Zn 0.49 3.20 1.19", "imaginary_wavenumber_cm⁻¹": 440}, "end": {"hydrogen_is": "two H on metals", "hydrogen": [{"nearest_O_Å": 2.348, "its_metals": "Zn at 1.63 Å (3 O), Zn at 1.74 Å (5 O)", "other_H_Å": 3.113, "Bader_charge_e": -0.42}, {"nearest_O_Å": 2.774, "its_metals": "In at 1.87 Å (4 O), In at 1.91 Å (4 O)", "other_H_Å": 3.113, "Bader_charge_e": -0.42}]}, "end_over_the_start_eV": {"r²SCAN": 0.62, "HSE06": 0.6, "DD-PBE0": 0.6, "HISS": 0.57, "HSE06, relaxed": 0.59}, "barrier_eV": {"r²SCAN": 1.52, "HSE06": 1.65, "DD-PBE0": 1.65, "HISS": 1.76, "HSE06, relaxed": 1.65}, "barrier's_range_across_methods": {"eV": 0.24, "percent_of_their_mean": 15}, "zero-point_change_eV": -0.04, "rates": {"100 °C": {"prefactor_THz": 12.0, "log10_of_the_rate_per_second": {"r²SCAN": -7.5, "HSE06": -9.3, "DD-PBE0": -9.2, "HISS": -10.7, "HSE06, relaxed": -9.2}, "range_in_decades": 3.2, "H's_rate_over_D's": 1.9}, "250 °C": {"prefactor_THz": 8.8, "log10_of_the_rate_per_second": {"r²SCAN": -1.7, "HSE06": -3.0, "DD-PBE0": -2.9, "HISS": -4.0, "HSE06, relaxed": -2.9}, "range_in_decades": 2.3, "H's_rate_over_D's": 1.6}, "400 °C": {"prefactor_THz": 7.7, "log10_of_the_rate_per_second": {"r²SCAN": 1.5, "HSE06": 0.5, "DD-PBE0": 0.5, "HISS": -0.3, "HSE06, relaxed": 0.6}, "range_in_decades": 1.8, "H's_rate_over_D's": 1.5}}}, {"hop": "H moves among the metals", "saddles_on_the_way": 3, "H_moves_Å": [3.2, 0.41], "film's_change": {"furthest_move": "O by 1.08 Å", "move_over_0.5_Å": "5 O, 2 In and 1 Zn", "bonds_broken": "5 In–O and 3 Zn–O", "bonds_made": "4 In–O and 2 Zn–O"}, "saddle": {"its_unstable_mode_moves_most": "H", "hydrogen": [{"nearest_O_Å": 2.294, "its_metals": "Zn at 1.75 Å (4 O), In at 1.89 Å (4 O)", "other_H_Å": 2.936, "Bader_charge_e": -0.37}, {"nearest_O_Å": 2.818, "its_metals": "In at 1.89 Å (4 O), In at 2.00 Å (4 O)", "other_H_Å": 2.936, "Bader_charge_e": -0.45}], "atoms_within_3.5_Å_of_the_moving_H_xyz": "H 0.00 0.00 0.00; Zn 1.23 -0.13 1.24; In 0.69 1.26 -1.22; O -0.21 -1.22 -1.93; O 0.19 2.16 0.82; O 1.23 -2.11 0.85; O -2.26 -0.42 1.23; O 2.47 0.09 -0.83; In -0.88 -1.99 1.68; In 1.69 -1.98 -1.26; H -2.38 0.77 -1.54; O 0.09 -0.51 2.90; In -0.76 1.54 2.84; O 2.56 1.01 2.04", "imaginary_wavenumber_cm⁻¹": 33}, "end": {"hydrogen_is": "two H on metals", "hydrogen": [{"nearest_O_Å": 2.306, "its_metals": "Zn at 1.66 Å (4 O), In at 1.86 Å (4 O), In at 2.45 Å (5 O)", "other_H_Å": 3.717, "Bader_charge_e": -0.39}, {"nearest_O_Å": 2.841, "its_metals": "In at 1.89 Å (4 O), In at 1.98 Å (4 O)", "other_H_Å": 3.717, "Bader_charge_e": -0.44}]}, "end_over_the_start_eV": {"r²SCAN": 1.04, "HSE06": 1.04, "DD-PBE0": 1.04, "HISS": 1.16, "HSE06, relaxed": 1.03}, "barrier_eV": {"r²SCAN": 1.71, "HSE06": 1.75, "DD-PBE0": 1.74, "HISS": 1.91}, "barrier's_range_across_methods": {"eV": 0.2, "percent_of_their_mean": 11}, "zero-point_change_eV": -0.07, "rates": {"100 °C": {"prefactor_THz": 750.0, "log10_of_the_rate_per_second": {"r²SCAN": -8.2, "HSE06": -8.7, "DD-PBE0": -8.7, "HISS": -10.9}, "range_in_decades": 2.7, "H's_rate_over_D's": 1.2}, "250 °C": {"prefactor_THz": 580.0, "log10_of_the_rate_per_second": {"r²SCAN": -1.7, "HSE06": -2.1, "DD-PBE0": -2.0, "HISS": -3.6}, "range_in_decades": 1.9, "H's_rate_over_D's": 1.1}, "400 °C": {"prefactor_THz": 510.0, "log10_of_the_rate_per_second": {"r²SCAN": 1.9, "HSE06": 1.6, "DD-PBE0": 1.7, "HISS": 0.4}, "range_in_decades": 1.5, "H's_rate_over_D's": 1.1}}, "notes": ["At the saddle, a run in relaxed HSE06 failed."]}]}], "note_on_the_runs": "A run of rough relaxations has up to four, with the time of all and the steps of the longest.", "run_times": ["rough r²SCAN relaxations of a search, in our DFT code, 16 runs (169 atoms): 204 to 559 s each on 8 vCPUs (AMD EPYC, Intel Xeon).", "rough r²SCAN bands, with their saddles and descents, in our DFT code, 18 runs (169 atoms): 95 to 1,707 s each on 8 vCPUs (AMD EPYC, Intel Xeon).", "r²SCAN saddle search and single point, in our DFT code, 3 runs (169 atoms): 209 to 369 s each on 8 vCPUs (AMD EPYC).", "single points in HSE06, DD-PBE0, HISS, with the search for lower states, in our DFT code, 3 runs (169 atoms): 37 to 45 s each on one H200.", "HSE06 saddle search and single point, in our DFT code (169 atoms): 33 s on one H200.", "r²SCAN relaxation and single point, in our DFT code, 2 runs (169 atoms): 195 to 239 s each on 8 vCPUs (AMD EPYC).", "single points in HSE06, DD-PBE0, HISS, with the search for lower states, in our DFT code (169 atoms): 51 s on one H100.", "HSE06 relaxation and single point, in our DFT code, 2 runs (169 atoms): 23 to 26 s each on one H200.", "the whole cell's rough r²SCAN force constants, by finite differences, in our DFT code, 3 runs (169 atoms): 174 to 202 s each on one H200."]}